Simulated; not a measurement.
{"formula": "La2Pd3Al9", "space_group": "Cmcm", "property": "plasma frequency and Fermi velocity", "method": {"name": "r²SCAN", "program": "The DFT code and BoltzTraP2 26.3.1", "known_error": "In our tests on 28 metals, its plasma frequencies missed the measured ones by 13% in the median and were mostly too high, most of all in the magnets Fe and FeSn, at 1.7 and 2.6 times the measured."}, "notes": ["BoltzTraP2 interpolated the bands from 1341 irreducible k-points. The sums over the Fermi surface are at 300 K, without spin–orbit coupling. The plasma frequency is Drude's, unscreened. All electrons are taken to have one mean free path λ, which isn't calculated. Correlations that make electrons heavier are left out."], "values": {"plasma_frequency_eV": 2.16, "rms_fermi_velocity_1e5_m_per_s": 2.85, "resistivity_times_mean_free_path_1e-16_ohm_m2": 33.0, "lowest_plasma_frequency_eV": 1.78, "highest_plasma_frequency_eV": 2.74, "resistivity_times_mean_free_path_along_best_axis_1e-16_ohm_m2": 21.0, "resistivity_times_mean_free_path_along_worst_axis_1e-16_ohm_m2": 49.4}, "structure": {"cell": {"a": 13.338, "b": 7.798, "c": 9.67}, "sites": [["La", "8g", 0.1622, 0.1685, 0.25], ["Pd", "4a", 0, 0, 0], ["Pd", "8e", 0.3288, 0, 0], ["Al", "4c", 0, 0.8632, 0.25], ["Al", "8f", 0, 0.3354, 0.0455], ["Al", "8g", 0.1007, 0.5582, 0.25], ["Al", "16h", 0.1644, 0.1705, 0.5713]], "relaxed_in": "r²SCAN", "starting_structure": "a guess, made by putting other elements into another crystal's structure, and relaxing or resizing it with learned potentials"}, "ground_state": {"method": "r²SCAN", "program": "dft", "energy_above_hull_meV_per_atom": 21, "magnetic_order": "none"}, "notes_on_the_results": {"notes": ["The plasma frequency is 2.74 eV along c, 1.84 along a and 1.78 along b, with a root mean square of 2.16. On their own k-mesh, these sums have 0.40 states per eV and atom at the Fermi level.", "The resistivity times λ is 21.0 × 10⁻¹⁶ Ω m² along c, 43.8 along a and 49.4 along b, with a harmonic mean of 33.0."]}, "run_times": {"this_property": ["r²SCAN single point with band energies, 10 runs (28 atoms, 96 k-points): from 12 s (bands at 34 k-points) to 1.9 min (bands at 670 k-points) on 16 vCPUs, summing to 12 min.", "BoltzTraP2, band interpolation and Boltzmann transport, 5 runs (28 atoms, 9 bands): from 3 s (34 irreducible k-points) to 10 s (1,341 irreducible k-points) on 4 vCPUs (AMD EPYC), summing to 23 s.", "Together these used 3.1 vCPU-hours."]}}